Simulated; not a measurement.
{"subject": "a clean grain boundary", "material": "TaC (rock salt)", "boundary": "Σ3 (55-1)/(117)[1-10] asymmetric tilt boundary", "method": "Plane-wave PAW DFT in our DFT code, at 0 K, without vibrations or spin–orbit coupling. The cell is a periodic bicrystal of 82 atoms, with two equivalent boundaries about 13 Å apart. r²SCAN relaxed its atoms (to 0.01 eV/Å, from a shaken start in place of the program's test for saddles) and its third vector, with the other two held at r²SCAN's bulk lattice. The boundary's energy is the bicrystal's excess over the perfect crystal, on the same k-points in the plane. The work of separation is the energy to part one boundary into two faces in the same repeat, so it has no plastic work and no larger reconstruction. The faces are as the cut leaves them, and may keep part of the boundary. r²SCAN relaxed the faces on a coarser mesh, and their energy is on the bicrystal's. The values in PBEsol and RPBE are single points on r²SCAN's structures, scaled evenly to each method's own bulk volume. The bicrystal's mesh has 96 k-points, a Gaussian smearing of 0.15 eV is extrapolated to none, and the smooth cutoff's middle is 450 eV in r²SCAN, 450 eV in PBEsol and 450 eV in RPBE. The search for lower electronic states was on for these energies.", "search": "Potentials only proposed the structures. 3,279 trials, many with annealing, varied the grains' slide and the boundary's number of atoms, in repeats of up to 2 coincidence cells, at the crystal's own composition. Most ran on the learned potential NEP89, and the learned potential PET-MAD ranked the best. The first two searches, which were independent, ended on the same energy. r²SCAN relaxed 4 candidates, and this is the lowest that ended soundly, or the simplest within 0.003 J/m² plus 0.7% of it. The cut is the weakest that the potential found among 72 flat and wavy ones.", "lab_check": "Our energies of conducting compounds' boundaries have no lab check, as we found no usable measurement.", "our_tests": "These are of samples from all our crystals. Of 62 boundaries searched again, about three times as long and from other seeds, 4 fell by 3 to 5% in energy and no other by over 1%. In 30, grains 1.7 times as thick changed the energy by 1.3% on average (at most 6.5%), and the excess volume by 0.03 Å (10% of its mean). Relaxing 13 again, with no symmetry and the program's own tolerances and test for saddles, left 12 within 0.5%, while one grain of the other transformed. On six, VASP's r²SCAN was within 3% of our DFT code's in the work of separation, and in the energy within 4%, or 0.003 J/m² for a twin of 0.02.", "doubts": ["Its work of separation is an upper bound, as a larger repeat or a further search may find a weaker cut.", "Some of these results are doubtful; see the notes after them."], "geometry": {"disorientation_deg": 60.0, "lower_grain's_directions": {"x": "[1-10]", "y": "[-1 -1 -10]"}, "r²SCAN_lattice_constants_A": [4.462, 4.462, 4.462], "in_series": ["the misorientation of the (111) twin, on other planes through [1-10], at 43.3° (the plane's inclination to (111))"]}, "boundary_energy_J_m2": {"r²SCAN": 1.77, "PBEsol": 1.742, "RPBE": 1.635}, "work_of_separation_J_m2": {"r²SCAN": 3.95, "PBEsol": 4.31, "RPBE": 3.25}, "agreement": "The methods agree on the sign of the boundary's energy, and span 8% of r²SCAN's value. The methods agree on the sign of the work of separation, and span 27% of r²SCAN's value.", "r²SCAN_plain_faces": {"about": "r²SCAN relaxed the perfect crystal's slab, 14 Å thick or more and in its smallest repeat, at the flat cut on this plane that the potential found weakest. Where the grains' planes differ, it's the mean of their two slabs. The work to those faces is the work of that cleaving less the boundary's energy.", "work_of_cleaving_the_perfect_crystal_J_m2": 5.83, "work_of_separation_to_those_faces_J_m2": 4.06}, "r²SCAN_form": {"about": "A bond joins unlike atoms within 2.79 Å, so any between like atoms go uncounted. An atom is disturbed if its nearest shells, of twelve or more atoms, lie, as a root mean square, over a tenth of the shortest bond from their places in either grain. A hole's radius is the distance from its middle to the nearest nucleus. Counts are for one boundary.", "excess_volume_A3_per_A2": 0.1, "repeat_in_coincidence_cells": 1, "repeat's_area_A2": 35.5, "the_boundary's_plane_is": "no mirror or glide plane", "disturbed_atoms_per_nm2": 50.6, "net_bonds_missing_per_nm2": 5.6, "bonds_cut_in_separation_per_nm2": 28.1, "shortest_distances_A": {"bicrystal": {"C–C": 1.53, "C–Ta": 2.07, "Ta–Ta": 2.61}, "bulk": {"C–C": 3.16, "C–Ta": 2.23, "Ta–Ta": 3.16}}, "roomiest_hole's_radius_A": {"bicrystal": 1.94, "bulk": 1.93}}, "r²SCAN_sites": {"about": "The 12 most disturbed of the boundary's unlike sites, and then the bulk's.", "columns": ["element", "height_over_the_boundary_A", "in_each_repeat", "bonds", "shortest_bond_A", "mean_bond_A", "voronoi_volume_A3", "bader_charge_e"], "rows": [["C", -0.17, 1, 6, 2.28, 2.33, 12.7, -1.77], ["C", 1.2, 1, 5, 2.26, 2.29, 10.3, -1.37], ["Ta", 0.96, 1, 6, 2.24, 2.28, 12.0, 1.77], ["Ta", -0.93, 1, 6, 2.21, 2.25, 11.8, 1.81], ["C", -0.56, 1, 6, 2.13, 2.21, 10.6, -1.97], ["Ta", -0.07, 1, 5, 2.07, 2.19, 11.6, 1.68], ["Ta", -1.89, 1, 5, 2.07, 2.21, 11.8, 1.54], ["C", 2.3, 1, 5, 2.26, 2.29, 10.4, -1.43], ["Ta", -2.79, 1, 5, 2.25, 2.27, 13.5, 1.58], ["Ta", 2.74, 1, 7, 2.23, 2.25, 11.2, 1.87], ["C", -0.66, 1, 6, 2.23, 2.25, 11.2, -1.96], ["C", -2.56, 1, 6, 2.19, 2.24, 11.0, -1.96], ["Ta", "bulk", null, 6, 2.23, 2.23, 11.1, 2.01], ["C", "bulk", null, 6, 2.23, 2.23, 11.1, -2.01]]}, "r²SCAN_other_forms": [{"repeat_in_coincidence_cells": 1, "boundary_energy_J_m2": 1.969, "excess_volume_A3_per_A2": 0.14}, {"repeat_in_coincidence_cells": 2, "boundary_energy_J_m2": 1.986, "excess_volume_A3_per_A2": 0.29}], "r²SCAN_structure": {"about": "The relaxed bicrystal, in Cartesian Å. One boundary lies at z = 12.91, and the other at about 0.", "cell": [[3.155, 0.0, 0.0], [1.578, 11.266, 0.0], [0.0, 0.921, 25.819]], "atoms": ["Ta 1.58 10.25 0.31", "C 1.58 0.68 0.42", "Ta 1.58 2.95 0.66", "C 3.16 8.90 0.80", "C 1.58 5.17 0.91", "Ta 1.58 7.40 1.18", "Ta 3.16 0.85 2.14", "C 3.16 2.92 2.24", "Ta 3.16 5.01 2.47", "C 3.16 7.21 2.81", "Ta 3.16 9.48 3.04", "C 1.58 0.43 3.54", "Ta 1.58 2.67 3.85", "C 1.58 4.87 4.08", "Ta 1.58 7.07 4.32", "C 1.58 9.29 4.62", "Ta 3.16 0.20 5.01", "C 3.16 2.43 5.41", "Ta 3.16 4.67 5.67", "C 3.16 6.85 5.91", "Ta 3.16 9.02 6.20", "C 3.16 11.27 6.58", "Ta 1.58 2.25 6.95", "C 1.58 4.42 7.25", "Ta 1.58 6.60 7.49", "C 1.58 8.84 7.75", "Ta 1.58 11.06 8.14", "C 3.16 1.98 8.54", "Ta 3.16 4.19 8.84", "C 3.16 6.40 9.08", "Ta 3.16 8.59 9.31", "C 3.16 10.83 9.62", "Ta 1.58 1.78 10.12", "C 1.58 4.06 10.35", "Ta 1.58 6.25 10.68", "C 1.58 8.35 10.91", "Ta 1.58 10.42 11.02", "Ta 3.16 3.86 11.98", "C 3.16 6.10 12.25", "C 1.58 2.36 12.35", "Ta 3.16 8.31 12.50", "C 3.16 10.58 12.74", "Ta 3.16 1.01 12.84", "Ta 1.58 5.83 13.86", "C 1.58 8.22 14.10", "C 3.16 4.29 14.24", "Ta 1.58 2.82 14.60", "C 3.16 1.23 14.90", "Ta 3.16 10.90 15.08", "C 1.58 9.28 15.21", "Ta 3.16 7.72 15.65", "C 1.58 6.21 16.09", "Ta 3.16 4.71 16.45", "C 1.58 3.14 16.74", "Ta 3.16 1.55 17.01", "C 3.16 11.27 17.29", "Ta 1.58 9.72 17.54", "C 3.16 8.19 17.86", "Ta 1.58 6.66 18.26", "C 3.16 5.10 18.57", "Ta 1.58 3.55 18.90", "C 3.16 2.01 19.24", "Ta 3.16 11.73 19.49", "C 1.58 10.17 19.74", "Ta 3.16 8.64 20.08", "C 1.58 7.09 20.40", "Ta 3.16 5.53 20.72", "C 1.58 4.00 21.12", "Ta 3.16 2.46 21.43", "C 1.58 0.92 21.69", "Ta 1.58 10.64 21.97", "C 3.16 9.05 22.23", "Ta 1.58 7.48 22.53", "C 3.16 5.98 22.89", "Ta 1.58 4.47 23.33", "C 3.16 2.91 23.77", "Ta 1.58 1.29 23.90", "C 1.58 10.96 24.08", "Ta 3.16 9.37 24.38", "C 1.58 7.90 24.74", "C 3.16 3.97 24.87", "Ta 3.16 6.35 25.11"]}, "notes_on_the_results": {"doubts": ["Few or none of the search's random starts led straight to this form, so a lower one may well exist.", "On average its cut runs about 2 Å to one side of the boundary's plane, so one face may keep most or all of the boundary."]}, "run_times": ["search for the boundary's low forms, on the learned potential NEP89 (in LAMMPS) and the learned potential PET-MAD, 4 runs: 819 to 1,070 s each on 16 vCPUs (AMD EPYC, Intel Xeon).", "r²SCAN relaxation of the bulk, in our DFT code (2 atoms): 16 s on 16 vCPUs (AMD EPYC).", "r²SCAN relaxation of one form of the boundary, with single points of it and of the perfect crystal, in our DFT code, 3 runs (78 to 82 atoms): 313 to 606 s each on 16 vCPUs (AMD EPYC, AMD EPYC 9R45, Intel Xeon).", "r²SCAN relaxation of one form of the boundary, with single points of it and of the perfect crystal, in our DFT code (160 atoms): 803 s on 32 vCPUs (AMD EPYC).", "r²SCAN single points of the bicrystal and the perfect crystal, in our DFT code (82 atoms): 3,170 s on 16 vCPUs (Intel Xeon).", "search for the weakest cut, on the learned potential PET-MAD (82 atoms): 74 s on 16 vCPUs (AMD EPYC).", "r²SCAN relaxation and single point of the cleaved cell, in our DFT code, in which at least one calculation stopped for want of memory (82 atoms): 1,727 s on 16 vCPUs (Intel Xeon).", "r²SCAN relaxation and single point of the cleaved cell, in our DFT code, 3 runs (46 to 82 atoms): 54 to 122 s each on one H100.", "PBEsol relaxation of the bulk, in our DFT code (2 atoms): 16 s on 16 vCPUs (AMD EPYC).", "PBEsol single points of the bicrystal and the perfect crystal, in our DFT code (82 atoms): 38 s on one H100.", "PBEsol single point of the cleaved cell, in our DFT code (82 atoms): 58 s on one H100.", "RPBE relaxation of the bulk, in our DFT code (2 atoms): 18 s on 16 vCPUs (AMD EPYC).", "RPBE single points of the bicrystal and the perfect crystal, in our DFT code (82 atoms): 35 s on one H100.", "RPBE single point of the cleaved cell, in our DFT code (82 atoms): 36 s on one H100.", "r²SCAN single points of the bicrystal and the perfect crystal, in our DFT code, 2 runs (80 to 160 atoms): 88 to 119 s each on one H100.", "search for the perfect crystal's weakest flat cut, on the learned potential PET-MAD (46 atoms): 25 s on 8 vCPUs (Intel Xeon)."]}